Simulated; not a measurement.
{"material": "P-6m2 WN(0001) on P6₃mc CdS(0001)A", "family": "metals on semiconductors and insulators", "design": {"substrate": "CdS", "film": "WN", "fit": 1}, "method": "One abrupt interface between two stoichiometric slabs in vacuum, at 0 K, with the film strained to the substrate. Indices are on the axes of each space group's standard setting. Each crystal was relaxed beforehand in r²SCAN+rVV10 in VASP. The learned potential PET-MAD ranked its faces and endings, and with D3 chose the arrangement, and but for magnetic metals and some other magnets set the film's thinning and inner displacements and each slab's far face, which DFT holds as they are. r²SCAN+rVV10 in our DFT code (PAW, 480 eV, dipole correction) relaxed up to 6 Å on each side of the interface, and the same atoms of each slab alone, for up to three pairs of endings. The values are those of the pair with the highest work of separation less the cost of its two cuts, which is the potential's less what the bare slabs gain in DFT. Band edges are those of the unstrained bulk crystals in HSE06, plus any spin–orbit shift from r²SCAN in VASP, lined up by the atoms' potentials in each slab's middle, and followed to the interface along any field there.", "check_against_measurements": {"summary": "The barriers were compared with published measurements on 249 pairs, whatever face was measured and with a pair's two barriers related by its measured gap, and were 0.45 eV off for electrons and 0.53 for holes (root mean square), with the largest misses on wide gaps. Their differences between two substrates under one metal beat predicting none, though for electrons only narrowly without the gaps of over 5 eV, but those between two metals on one substrate didn't: they were 0.44 eV off against 0.38, though 70% of those measured at 0.2 eV or more had the right sign. The works were compared with those of 62 pairs, mostly from liquid drops on ceramics or glass and then raised by 28% (the median by which the solid metals' calculated surface energies exceed their liquids' measured surface tensions), and were 0.76 J/m² too high on average, most of all on nitrides, SiC and diamond, and their differences were worse than predicting none (1.04 against 0.54 J/m²). The dipole is unchecked. Where two metals' barriers were calculated to differ by 0.65 eV or more, the measured difference was typically a third of that, so a ranking of metals is the calculation's, and may not hold in real contacts. The 25 electron barriers that were calculated at 0.6 eV or less, with 1.5 eV or more for holes, were 0.5 eV too low on average. About a fifth of the library was added after this comparison: most of its magnets, ordered alloys and semimetals, every crystal of over 24 atoms, and those with Pr, Nd or a noble gas. Eleven electron barriers with those metals, seven of them Cr's, were then 0.77 eV off, or 0.43 without Cr on BN, which was 2.2 eV too low. Three more were stopped unfinished.", "properties": {"electron barrier": {"bar": "missed, with an error in a change of substrate of 0.63 eV, against a bar of 0.40 and 1.31 for predicting no change", "least_change_taken_as_resolved": "0.65 eV"}, "hole barrier": {"bar": "missed, with an error in a change of substrate of 0.80 eV, against a bar of 0.40 and 1.71 for predicting no change", "least_change_taken_as_resolved": "0.8 eV"}}, "failed": {"a barrier's change between two metals on one substrate": "an error of 0.44 eV, against a bar of 0.40 and 0.38 for predicting no change", "work of separation": "an error in a change of 1.04 J/m², against a bar of 0.45 and 0.54 for predicting no change"}}, "known_limit": "Against measurements of liquid metals on crystals with a gap, this method's works of separation did worse than predicting no change. They are those of ideal, clean faces, and can be many times the measured ones, above all on diamond, SiC and nitrides.", "warnings": ["Nothing tests how far the two crystals would react in time, or whether this interface could be grown. Other faces, endings or oxygen contents can give very different values."], "caution": "Some of these results are doubtful; see the notes after them.", "substrate": {"formula": "CdS", "space_group": "P6_3mc", "lattice_lengths_A": [4.149, 4.149, 6.761], "face": "(0001)A", "cells_in_the_ending": 4, "outer_planes_before_relaxing": "Cd₃, S₄ at 0.8 Å", "on_the_relaxed_bare_face": "each element's outermost atom lies at a depth of 0.0 Å for Cd and 0.1 Å for S", "hse06_gap_eV": 2.19, "r2scan_rvv10_gap_without_spin_orbit_coupling_eV": 1.59, "spin_orbit_coupling_included": true, "bare_ionisation_energy_eV": 6.09, "bare_electron_affinity_eV": 3.89}, "film": {"formula": "WN", "space_group": "P-6m2", "lattice_lengths_A": [2.845, 2.845, 2.888], "face": "(0001)", "cells_in_the_ending": 1, "outer_planes_before_relaxing": "W, N at 1.4 Å, W at 2.9 Å", "on_the_relaxed_bare_face": "each element's outermost atom lies at a depth of 0.0 Å for W and 1.5 Å for N", "note": "The lattice lengths are the unstrained crystal's, and the bare levels the strained film's.", "bare_work_function_eV": 5.43}, "fit": "9 cells of WN(0001) on 4 of CdS(0001)A, with [2-1-10] along [11-20], in 59.6 Å² and 128 atoms; the film is strained by −2.8% and −2.8% in the plane and +2.1% along its normal", "values": {"electron_barrier_eV": 0.33, "hole_barrier_eV": 1.86, "work_of_separation_J_per_m2": 2.56, "shortest_distance_across_A": 2.2, "interface_dipole_eV": 1.21}, "standard_errors": {}, "definitions": {"electron_barrier_eV": "The substrate's conduction edge less the Fermi level.", "hole_barrier_eV": "The Fermi level less the substrate's valence edge.", "work_of_separation_J_per_m2": "The energy to part the interface into two relaxed slabs, with the film still strained.", "shortest_distance_across_A": "The shortest distance between an atom of the substrate and one of the film.", "interface_dipole_eV": "How far joining raises the film's levels against the substrate's, from where a common vacuum level puts them."}, "search": ["the learned potential PET-MAD, with D3's dispersion, relaxed 64 placings of 4 pairs of endings, and has a work of separation of 2.61 J/m² for this one", "CdS(0001)A is made neutral by a partly filled outer plane, and ends, before relaxing and in 4 cells of its face, in Cd₃, S₄ at 0.8 Å", "WN ends, before relaxing and in one cell of its face, in W, N at 1.4 Å, W at 2.9 Å"], "other_endings": ["in the same DFT with CdS ending in S, Cd₄ at 2.5 Å, which ranks 0.42 J/m² behind: electron barrier 1.33 eV, hole barrier 0.86 eV, dipole −0.36 eV and work of separation 2.18 J/m², with a bare ionisation energy of 6.66 eV for CdS and W–S nearest across (its joined cell's furthest atom, of S, moved 2.75 Å; less sure, for a field in a slab, a rearranged joined cell and a rearranged bare slab)", "in the same DFT with CdS ending in S, Cd₄ at 2.5 Å and WN ending in N, W at 1.4 Å, N at 2.9 Å, which ranks 0.95 J/m² behind: electron barrier 0.62 eV, hole barrier 1.57 eV, dipole +2.22 eV and work of separation 1.65 J/m², with a bare ionisation energy of 6.66 eV for CdS, a bare work function of 7.31 eV for WN and N–S nearest across (its joined cell's furthest atom, of S, moved 2.66 Å; less sure, for a field in a slab, a rearranged joined cell and a rearranged bare slab)"], "bonding": "shortest distance across 2.20 Å (W–S, the film's atom first); contacts within 1.17 times their covalent radii and 0.7 Å of both atoms' shortest: W–S 16.8 per nm² at 2.20–2.46 Å, W–Cd 11.7 per nm² at 2.94–3.57 Å", "structure": {"cell_A": [[8.298, 0.0, 0.0], [-4.149, 7.187, 0.0], [0.0, 0.0, 48.0]], "symbols": "Cd S S S S Cd Cd Cd Cd S S S S Cd Cd Cd Cd S S S S Cd Cd Cd Cd S S S S Cd Cd Cd Cd S S S S Cd Cd Cd Cd S S S S Cd Cd Cd Cd S S S S Cd Cd Cd N W N W N W N W N W N W N W N W N W N W N W N W N W N W N W N W N W N W N W N W N W N W N W N W N W N W N W N W N W N W N W N W N W N W N W N W", "substrate_atoms": 56, "positions_from_the_learned_potential_A": [[-0.06, 2.4, 6.78], [6.32, 1.29, 8.08], [4.14, 4.8, 7.71], [1.91, 1.29, 8.08], [-0.01, 4.65, 8.08], [2.19, 5.94, 8.74], [4.1, 2.54, 8.74], [-2.22, 5.96, 8.75], [-0.03, 2.43, 9.48], [2.07, 5.99, 11.35], [4.15, 2.39, 11.35], [-2.07, 5.99, 11.36], [0.0, 2.39, 11.86], [6.22, 1.2, 12.27], [4.15, 4.79, 12.27], [2.07, 1.2, 12.27], [-0.0, 4.79, 12.27], [6.22, 1.2, 14.81], [4.15, 4.79, 14.81], [2.07, 1.2, 14.81], [-0.0, 4.79, 14.81], [2.07, 5.99, 15.65], [4.15, 2.4, 15.65], [-2.07, 5.99, 15.65], [-0.0, 2.4, 15.65], [2.07, 5.99, 18.2], [4.15, 2.4, 18.2], [-2.07, 5.99, 18.2], [-0.0, 2.4, 18.2], [6.22, 1.2, 19.03], [4.15, 4.79, 19.03], [2.07, 1.2, 19.03], [-0.0, 4.79, 19.03], [6.22, 1.2, 21.58], [4.15, 4.79, 21.58], [2.07, 1.2, 21.58], [-0.0, 4.79, 21.58], [2.07, 5.99, 22.42], [4.15, 2.4, 22.42], [-2.07, 5.99, 22.42], [-0.0, 2.4, 22.42], [2.08, 5.83, 25.03], [4.23, 2.52, 24.96], [-2.04, 6.07, 24.94], [-0.06, 2.47, 24.94], [6.21, 1.07, 25.29], [4.29, 4.92, 26.12], [2.09, 1.32, 25.37], [-0.09, 4.84, 26.11], [6.01, 2.2, 29.43], [3.34, 6.74, 29.44], [2.01, 2.14, 28.0], [0.35, 6.73, 29.45], [4.18, 4.17, 28.69], [-2.31, 6.78, 28.8], [-0.38, 4.13, 28.67], [1.85, 1.21, 41.22], [0.47, 0.41, 40.05], [1.85, 1.21, 38.53], [0.47, 0.41, 37.12], [1.85, 1.2, 35.68], [0.47, 0.41, 34.21], [1.85, 1.19, 32.88], [0.48, 0.43, 31.31], [3.23, 3.6, 41.22], [1.85, 2.81, 40.05], [3.23, 3.6, 38.53], [1.85, 2.8, 37.12], [3.24, 3.6, 35.68], [1.86, 2.8, 34.17], [3.24, 3.61, 32.87], [1.89, 2.6, 30.17], [4.62, 6.0, 41.22], [3.23, 5.2, 40.05], [4.62, 6.0, 38.53], [3.23, 5.2, 37.12], [4.62, 6.0, 35.66], [3.24, 5.2, 34.21], [4.62, 5.99, 32.81], [3.23, 5.16, 31.29], [4.62, 1.21, 41.22], [3.23, 0.41, 40.05], [4.62, 1.21, 38.53], [3.23, 0.41, 37.12], [4.62, 1.2, 35.66], [3.24, 0.4, 34.22], [4.6, 1.22, 32.78], [3.23, 0.44, 31.31], [6.0, 3.6, 41.22], [4.62, 2.81, 40.05], [6.0, 3.6, 38.53], [4.62, 2.8, 37.12], [6.0, 3.6, 35.66], [4.62, 2.8, 34.21], [6.01, 3.6, 32.8], [4.58, 2.84, 31.29], [-0.92, 6.0, 41.22], [-2.3, 5.2, 40.05], [-0.92, 6.0, 38.53], [-2.3, 5.2, 37.12], [-0.91, 5.99, 35.66], [-2.29, 5.2, 34.21], [-0.91, 5.99, 32.81], [-2.29, 5.21, 31.37], [7.38, 1.21, 41.22], [6.0, 0.41, 40.05], [7.38, 1.21, 38.53], [6.0, 0.41, 37.12], [7.38, 1.2, 35.66], [6.01, 0.41, 34.13], [7.41, 1.22, 32.77], [6.0, 0.45, 31.03], [0.47, 3.6, 41.22], [-0.92, 2.81, 40.05], [0.47, 3.6, 38.53], [-0.92, 2.8, 37.12], [0.47, 3.6, 35.68], [-0.91, 2.8, 34.2], [0.47, 3.6, 32.87], [-0.86, 2.84, 31.28], [1.85, 6.0, 41.22], [0.47, 5.2, 40.05], [1.85, 6.0, 38.53], [0.47, 5.2, 37.12], [1.85, 6.0, 35.67], [0.48, 5.2, 34.22], [1.86, 5.97, 32.79], [0.48, 5.17, 31.3]], "relaxed_positions_A": [[-0.06, 2.4, 6.78], [6.32, 1.29, 8.08], [4.14, 4.8, 7.71], [1.91, 1.29, 8.08], [-0.01, 4.65, 8.08], [2.19, 5.94, 8.74], [4.1, 2.54, 8.74], [-2.22, 5.96, 8.75], [-0.03, 2.43, 9.48], [2.07, 5.99, 11.35], [4.15, 2.39, 11.35], [-2.07, 5.99, 11.36], [0.0, 2.39, 11.86], [6.22, 1.2, 12.27], [4.15, 4.79, 12.27], [2.07, 1.2, 12.27], [0.0, 4.79, 12.27], [6.22, 1.2, 14.81], [4.15, 4.79, 14.81], [2.07, 1.2, 14.81], [0.0, 4.79, 14.81], [2.07, 5.99, 15.65], [4.15, 2.4, 15.65], [-2.07, 5.99, 15.65], [0.0, 2.4, 15.65], [2.07, 5.99, 18.2], [4.15, 2.4, 18.2], [-2.07, 5.99, 18.2], [0.0, 2.4, 18.2], [6.22, 1.2, 19.03], [4.15, 4.79, 19.03], [2.07, 1.2, 19.03], [0.0, 4.79, 19.03], [6.22, 1.2, 21.58], [4.15, 4.79, 21.58], [2.07, 1.2, 21.58], [0.0, 4.79, 21.58], [2.07, 5.99, 22.42], [4.15, 2.4, 22.42], [-2.07, 5.99, 22.42], [0.0, 2.4, 22.42], [2.05, 5.88, 25.01], [4.21, 2.57, 24.96], [-2.08, 6.13, 24.93], [-0.09, 2.54, 24.93], [6.2, 1.12, 25.26], [4.25, 4.99, 26.16], [2.07, 1.39, 25.4], [-0.13, 4.93, 26.15], [6.02, 2.26, 29.45], [3.39, 6.75, 29.47], [1.94, 1.94, 28.09], [0.3, 6.74, 29.48], [4.01, 4.07, 28.71], [-2.3, 6.23, 28.66], [-0.26, 4.06, 28.69], [1.86, 1.2, 41.27], [0.48, 0.4, 40.11], [1.86, 1.2, 38.58], [0.48, 0.4, 37.18], [1.87, 1.19, 35.74], [0.48, 0.39, 34.26], [1.87, 1.17, 32.94], [0.48, 0.42, 31.34], [3.24, 3.6, 41.27], [1.86, 2.8, 40.11], [3.24, 3.59, 38.58], [1.86, 2.79, 37.18], [3.26, 3.58, 35.74], [1.87, 2.78, 34.23], [3.26, 3.59, 32.94], [1.88, 2.55, 30.2], [4.63, 5.99, 41.27], [3.24, 5.19, 40.11], [4.63, 5.99, 38.58], [3.24, 5.19, 37.18], [4.64, 5.98, 35.73], [3.25, 5.18, 34.27], [4.63, 5.98, 32.85], [3.2, 5.14, 31.32], [4.63, 1.2, 41.27], [3.24, 0.4, 40.11], [4.63, 1.2, 38.58], [3.24, 0.4, 37.18], [4.64, 1.19, 35.72], [3.25, 0.39, 34.28], [4.61, 1.2, 32.85], [3.24, 0.42, 31.37], [6.01, 3.6, 41.27], [4.63, 2.8, 40.11], [6.01, 3.59, 38.58], [4.63, 2.79, 37.18], [6.03, 3.58, 35.72], [4.63, 2.78, 34.27], [6.03, 3.58, 32.85], [4.59, 2.84, 31.35], [-0.91, 5.99, 41.27], [-2.29, 5.19, 40.11], [-0.91, 5.99, 38.58], [-2.29, 5.19, 37.18], [-0.89, 5.98, 35.71], [-2.28, 5.18, 34.26], [-0.88, 5.97, 32.85], [-2.28, 5.19, 31.42], [7.39, 1.2, 41.27], [6.01, 0.4, 40.11], [7.39, 1.2, 38.58], [6.01, 0.4, 37.18], [7.4, 1.19, 35.73], [6.02, 0.39, 34.19], [7.42, 1.19, 32.84], [6.0, 0.48, 30.95], [0.48, 3.6, 41.27], [-0.91, 2.8, 40.11], [0.48, 3.59, 38.58], [-0.91, 2.79, 37.18], [0.49, 3.58, 35.72], [-0.89, 2.78, 34.26], [0.5, 3.58, 32.92], [-0.84, 2.81, 31.34], [1.86, 5.99, 41.27], [0.48, 5.19, 40.11], [1.86, 5.99, 38.58], [0.48, 5.19, 37.18], [1.87, 5.99, 35.73], [0.5, 5.18, 34.27], [1.88, 5.95, 32.87], [0.52, 5.14, 31.34]], "largest_force_eV_per_A": 0.047}, "notes_on_the_results": {"warnings": ["Alone, the slab of CdS carries a field, by which its bare levels were moved 0.22 eV.", "CdS's bare levels, and so the dipole, are those of its partly filled plane, and may be far from a real surface's. So may the line-up, where the crystals hardly bond.", "The joined cell has rearranged, moving an atom of S in CdS by 2.4 Å, and another search could end elsewhere.", "The crystals have begun to react or mix, and the values include that. These atoms have lost at least half of their shortest bonds to their own crystal, and are bonded to the other: 1 W of WN (from N to S)."]}, "run_times": ["structure search with the learned potential PET-MAD and D3 (128 atoms): 375 s on 16 vCPUs (AMD EPYC).", "r²SCAN+rVV10 potentials and edges of a bulk crystal in our DFT code (4 atoms): 5 s on 16 vCPUs (Intel Xeon).", "HSE06 band edges of a bulk crystal in our DFT code (4 atoms): 23 s on 16 vCPUs (Intel Xeon).", "r²SCAN+rVV10 relaxation of a slab in our DFT code, 7 runs (56 to 128 atoms): 37 to 733 s each on 16 vCPUs (AMD EPYC, Intel Xeon).", "r²SCAN+rVV10 single point of a slab in our DFT code, 3 runs (128 atoms): 257 to 376 s each on 60 vCPUs (AMD EPYC, Intel Xeon).", "r²SCAN+rVV10 single point of a slab in our DFT code, 4 runs (56 to 72 atoms): 50 to 188 s each on 16 vCPUs (AMD EPYC, Intel Xeon)."]}